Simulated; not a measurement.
{"title": "Diffusion of In through Ta₂N, as an interstitial", "series": ["Guests in Ta₂N, between the sites", "In in conducting nitrides, between the sites"], "method": "Plane-wave PAW DFT in our DFT code, in a neutral periodic cell of the ideal crystal, of fixed size, at 0 K, with no zero-point energy or spin–orbit coupling. The learned potential PET-OMat-S 1.0 proposed starting structures, and gives none of the values. r²SCAN relaxed them with quicker settings: a 2×2×2 k-mesh, a smearing of 0.2 eV, coarser grids, larger cores for a host's late metals, and plane waves that fade out around 390 eV. r²SCAN's energies are single points at those structures, on a 6×6×6 mesh (interpolated from a coarser one) with that cutoff at 510 eV and a search for lower electronic and magnetic states, and are extrapolated from a smearing of 0.1 eV to none. PBEsol, RPBE and optB86b-vdW gave single points on the coarse mesh, with spin only where r²SCAN has moments and with those structures stretched to each one's own lattice, and take r²SCAN's correction for the mesh. Tantalum has 13 valence electrons.", "search": "The potential found 21 forms and tried 125 paths between them. r²SCAN then made 35 relaxations, screened the saddles that could matter by single points, and made 30 climbing-image elastic bands, from bent starts. No saddle's vibrations were calculated. The search lets the guest push out a host atom that stays near, but adds no other defect to the ideal crystal. This is diffusion through the perfect lattice, while in a real film grain boundaries are often much faster.", "definitions": "The migration barrier is the highest saddle of the lowest path found on which the guest can travel without end, over the defect's lowest form. The highest saddle over the guest's own element is the solution energy plus the barrier. The guest comes from body-centred tetragonal In. A relaxation volume is by how much the defect would swell the crystal at a fixed shape (which the bulk modulus also assumes), and directions are on the conventional cell's three axes.", "known_errors": "Interstitials' barriers in compounds haven't been checked against measurements. In tests, a final mesh 1.6 times as dense moved 9 barriers by 0.01 eV on average (0.4% of their size, and 0.03 eV at most), and 21 vacancies' formation energies by 0.03 eV on average (1.4% of their size, and 0.13 eV at most). Cells of twice the size moved 14 barriers by 0.09 eV on average (3.0% of their size, and 0.39 eV at most), and 12 vacancies' formation energies by 0.07 eV on average (2.3% of their size, and 0.29 eV at most). VASP in our DFT code's place moved 7 barriers by 0.01 eV on average (0.3% of their size, and 0.02 eV at most), and 4 vacancies' formation energies by 0.01 eV on average (0.3% of their size, and 0.02 eV at most). The search can miss a lower path or form. Of 53 routes that a test searched again, twice as hard and with other potentials, 4 ended with a saddle or a resting form over 0.1 eV lower, and 2 with one that much higher, by up to 23% of the barrier. ", "host": {"name": "Ta₂N", "structure": "ε-Fe₂N type, a hexagonal metal with half its octahedral holes filled", "space_group": "P-31m (162)", "r²SCAN lattice constants, Å": [5.29, 5.29, 4.931], "r²SCAN bulk modulus, GPa": 298, "supercell": "108 sites, at least 11.67 Å from their images", "formation energy, eV per atom": {"r²SCAN": -1.03, "PBEsol": -1.06, "RPBE": -0.78, "optB86b-vdW": -1.03}, "r²SCAN mean Bader charges, e": {"Ta": 0.93, "N": -1.86}, "r²SCAN chemical potentials, in eV from the pure elements'": {"Ta-rich": {"Ta": 0.0, "N": -3.09}, "N-rich": {"Ta": -1.54, "N": 0.0}}}, "values": {"migration barrier, eV": {"r²SCAN": 1.64, "PBEsol": 1.41, "RPBE": 1.44, "optB86b-vdW": 1.37}, "solution energy, eV": {"r²SCAN": 9.13, "PBEsol": 9.11, "RPBE": 9.1, "optB86b-vdW": 8.94}, "highest saddle over the guest's own element, eV": {"r²SCAN": 10.77, "PBEsol": 10.52, "RPBE": 10.53, "optB86b-vdW": 10.32}, "directions": "That barrier is for travel within the (0 0 1) plane or any equivalent.", "migration barrier in all three dimensions (an upper bound), eV": {"r²SCAN": 3.29, "PBEsol": 3.26, "RPBE": 2.95, "optB86b-vdW": 3.14}, "agreement": "r²SCAN, PBEsol, RPBE and optB86b-vdW put the migration barrier from 1.37 to 1.64 eV, a spread of 16% of r²SCAN's value."}, "rates": {"about": "Each is log₁₀ of a rate in s⁻¹, as ν exp(−E/kT) with that functional's energy. ν is 2.9 THz, the frequency in a sine-shaped well of the limiting hop's r²SCAN height, length and mass. That leaves out the entropy and the number of equivalent hops, which can add two or more decades, and an error of 0.1 eV is 0.75 decades at 400 °C.", "one interstitial's passages over the highest saddle": {"100 °C": {"r²SCAN": -9.7, "PBEsol": -6.6, "RPBE": -6.9, "optB86b-vdW": -6.1}, "400 °C": {"r²SCAN": 0.2, "PBEsol": 1.9, "RPBE": 1.7, "optB86b-vdW": 2.2}, "800 °C": {"r²SCAN": 4.7, "PBEsol": 5.8, "RPBE": 5.7, "optB86b-vdW": 6.0}}}, "the lowest form, in r²SCAN": {"form": "The guest lies off the sites, 0.88 Å from the nearest. Empty or shared sites: N (0.9 Å from the guest), Ta (1.8 Å from the guest), Ta (1.8 Å from the guest), Ta (1.8 Å from the guest). An atom of Ta (2.5 Å from the guest) lies off the sites, 2.09 Å from an atom of N. An atom of Ta (2.5 Å from the guest) lies off the sites, 2.09 Å from an atom of N. An atom of Ta (2.5 Å from the guest) lies off the sites, 2.09 Å from an atom of N. An atom of N (3.2 Å from the guest) lies off the sites, 2.15 Å from an atom of Ta.", "guest's nearest atoms' distances, Å": {"Ta": [2.48, 2.48, 2.48, 2.76, 2.76, 2.76]}, "guest's Bader charge, e": -0.8, "guest's Bader volume, Å³": 18.8, "guest's moment, μB": 0.0, "relaxation volume, Å³": 25.9, "atoms around the guest (x y z from it, Å)": "Ta -1.46 1.90 -0.62; Ta 2.38 0.31 -0.62; Ta -0.92 -2.22 -0.62; Ta 0.96 1.54 2.07; Ta -1.81 0.06 2.07; Ta 0.86 -1.60 2.07; N 0.00 0.00 3.23; Ta 0.86 1.53 -2.77; Ta -1.76 -0.02 -2.77; Ta 0.90 -1.51 -2.76; N 2.76 1.64 0.95; N -2.80 1.57 0.95; N 0.04 -3.21 0.95; N -0.02 3.11 -1.61; N -2.68 -1.58 -1.61; N 2.70 -1.53 -1.61"}, "the highest saddle, in r²SCAN": {"on a hop in which": "the guest moves 1.79 Å", "guest's nearest atoms' distances, Å": {"Ta": [2.38, 2.38, 2.69, 2.69, 2.69, 2.69], "N": [2.77, 2.77, 2.98, 2.98, 2.98, 2.98]}, "guest's Bader charge, e": -0.45, "guest's Bader volume, Å³": 16.5, "guest's moment, μB": 0.0, "relaxation volume, Å³": 22.3, "atoms around the guest (x y z from it, Å)": "Ta -1.50 0.00 1.85; Ta 1.50 0.00 -1.85; Ta 1.84 -1.51 1.25; Ta 1.84 1.51 1.25; Ta -1.84 -1.51 -1.25; Ta -1.84 1.51 -1.25; N 2.77 0.00 -0.01; N -2.77 0.00 0.01; N 0.05 -1.53 -2.56; N -0.06 1.52 2.56; N -0.06 -1.52 2.56; N 0.05 1.53 -2.56; Ta -0.88 -2.98 1.25; Ta 0.88 -2.98 -1.25; Ta 0.88 2.98 -1.25; Ta -0.88 2.98 1.25"}, "path": {"about": "Energies here are r²SCAN's with the quicker settings, over form A, which is the lowest with the final ones. These hops can be repeated without end, and each round advances the guest by 2.65 Å along [0 1 0] on average.", "forms": {"A": {"energy, eV": 0.0, "form": "The guest lies off the sites, 0.88 Å from the nearest. Empty or shared sites: N (0.9 Å from the guest), Ta (1.8 Å from the guest), Ta (1.8 Å from the guest), Ta (1.8 Å from the guest). An atom of Ta (2.5 Å from the guest) lies off the sites, 2.09 Å from an atom of N. An atom of Ta (2.5 Å from the guest) lies off the sites, 2.09 Å from an atom of N. An atom of Ta (2.5 Å from the guest) lies off the sites, 2.09 Å from an atom of N. An atom of N (3.2 Å from the guest) lies off the sites, 2.15 Å from an atom of Ta."}, "B": {"energy, eV": 1.06, "form": "The guest lies off the sites, 1.75 Å from the nearest. Empty or shared sites: Ta (1.7 Å from the guest), Ta (1.8 Å from the guest). An atom of Ta (2.4 Å from the guest) lies off the sites, 2.1 Å from an atom of N. An atom of Ta (2.4 Å from the guest) lies off the sites, 2.1 Å from an atom of N."}}, "hops": [{"from": "B", "to": "B", "in which": "the guest moves 1.79 Å", "top, eV": 1.7}, {"from": "B", "to": "B", "in which": "the guest moves 1.09 Å", "top, eV": 1.21}]}, "run_times": ["r²SCAN relaxation of the perfect supercell, in our DFT code (108 atoms): 62 s on 16 vCPUs (AMD EPYC).", "r²SCAN single points at the full cutoff, on the fine mesh with a search for lower electronic states, and on the coarse mesh, in our DFT code, 6 runs (108 to 109 atoms): 356 to 1,401 s each on 32 vCPUs (AMD EPYC, AMD EPYC 9755, Intel Xeon).", "single points in PBEsol, RPBE, optB86b-vdW, in our DFT code (108 atoms): 112 s on 8 vCPUs (AMD EPYC).", "relaxations of a reference crystal or molecule in each functional, in our DFT code, 8 runs (1 to 9 atoms): 5 to 60 s each on 8 vCPUs (AMD EPYC).", "a search for forms and paths with the learned potential PET-OMat-S 1.0, which only proposes structures (109 atoms): 1,795 s on 8 vCPUs (AMD EPYC).", "a stretch of the search for the lowest path, which is many r²SCAN relaxations and elastic bands, in our DFT code, 7 runs (109 atoms): 5 to 3,755 s each on 16 vCPUs (AMD EPYC, Intel Xeon).", "single points in PBEsol, RPBE, optB86b-vdW, in our DFT code (109 atoms): 28 s on one H100."]}